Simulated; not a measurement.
{"formula": "LaAgAs", "space_group": "P6_3/mmc", "property": "magnetic ground state among collinear orders", "method": {"name": "r²SCAN", "program": "dft", "known_error": "On metals with no moment on V to Ni or in an f shell in our tests, it told rightly whether a magnet has a net moment or is an antiferromagnet in 4 of 7, gave moments to 7 of 18 that have no magnetic order, and made weak magnets' moments several times too large. Its competing phases and elements may have used any of our builds. Put on one zero, their energies agreed within 0.13 meV per atom in nine of ten, but about one magnetic run in fifty ended in another state."}, "notes": ["The moments are spins alone, and a site's is that within a sphere whose radius is about 0.4 of its atom's shortest bond."], "caution": "Some of these results are doubtful; see the notes after them.", "values": {"magnetic_order": "ferromagnetic", "kind_of_order_is_decided_in_this_method": false, "net_moment_μB_per_formula_unit": 0.33, "magnetisation_T": 0.054, "site_moments_μB": {"La": 0.12}, "spin_polarisation_at_fermi_level_percent": -26, "list_of_orders": [{"order": "parallel spins", "energy_meV_per_magnetic_atom": 0}, {"order": "no moments", "energy_meV_per_magnetic_atom": 4.2}]}, "structure": {"cell": {"a": 4.439, "c": 8.413}, "sites": [["La", "2a", 0, 0, 0], ["Ag", "2c", "1/3", "2/3", 0.25], ["As", "2d", "1/3", "2/3", 0.75]], "relaxed_in": "r²SCAN", "starting_structure": "a guess, made by putting other elements into a known structure and scaling its cell"}, "ground_state": {"method": "r²SCAN", "program": "dft", "energy_above_hull_meV_per_atom": 305}, "notes_on_the_results": {"notes": ["By their coarse meshes of k-points, the list's energies can be several meV off.", "The polarisation is averaged over about 0.1 eV, and is negative since it favours the minority spin.", "The magnetic order is undecided, since the lowest states are too close to rank with confidence. One of them has no moments, and the values are for another. DFT often gives a metal weak moments that the real one lacks, so this one's may not be real.", "This is the lowest state found from six collinear starts. The list's distances and energies, per La, are from rougher runs with fewer k-points, on the structure relaxed from parallel spins. With the full k-points, and relaxed only where that promised a gain, the best other state lies 2.2 meV per La higher."]}}